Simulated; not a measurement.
{"property": "nucleation of a metal on a surface: a small cluster, flat against heaped", "metal": "Au", "atoms": 5, "substrate": "Ta(110)", "series": ["Au clusters on Ta(110), by the number of atoms", "Clusters of 5 atoms on Ta(110), by the metal", "Clusters of 5 Au atoms, by the substrate"], "slab": "The slab was cut from the bulk crystal, and its lowest 48 atoms are held. Its cell has 96 atoms.", "method": "Plane-wave PAW DFT, with a dipole correction, a 3×3 k-mesh and 0.15 eV of Gaussian smearing, from which the energies are extrapolated to none. r²SCAN+rVV10 (cutoff 450 eV) chose the structures. RPBE (420 eV) and PBEsol (420 eV) relaxed those again wherever they give a value, with no wider search. Each of these has its own lattice constant. In the DFT code each final energy had a search for lower electronic states with collinear spins, which doesn't try every magnetic order. There is no spin–orbit, zero-point or thermal term, and no vibrations were calculated. The free atom is in each method's lowest state, which needn't be the real atom's.", "search": "The learned potentials PET-MAD-S v1.6.0 and PET-OMat-S v1.0.0 (with D3) relaxed 200 random, grown and altered starts, and any that split or came within 4.3 Å of its periodic image was dropped. r²SCAN+rVV10 at 450 eV on a 2×2 k-mesh shifted off Γ began to relax 19 of their low structures, and went on with 8, of which 3 had the full settings. A potential also chose some of the relaxations' steps, but every structure here ends on DFT's own forces (at most 0.06 eV/Å, or 0.08 in the other relaxed methods).", "definitions": "A cluster is heaped if an atom sits on top of others, or stands over 1.2 Å above one and clearly further from the slab, so an upright one counts. Any other is called flat, and can be tilted, puckered or even three-dimensional. Either may be a saddle. One under which a bond of the slab has parted counts apart, as reacted. Reactions, alloying and defects weren't searched for. But for their difference, the energies are of the lower of flat and heaped, and a positive binding is a gain.", "known_errors": "This method missed our own marks against measurements. In r²SCAN+rVV10, dimers' binding on metals had a median error of 47% (0.09 eV; always guessing the measured median gives 34%), too strong in 6 of 14, with the right sign in 10 of 11 changes over 0.1 eV. Lone atoms' binding, nearly all on metals, had a median error of 26% (0.53 eV; always guessing the measured median gives 15%), too strong in 21 of 26, with the right sign in 48 of 62 changes over 0.1 eV. Whether the flat cluster of six is the lower gave the observed wetting in 50 of 59 pairs, and wrongly said 'wets' in 9 and 'does not wet' in 0, while guessing that metals alone are wetted gets 50. No nitride, silica or passivated face was among these. A search of twice the effort from another seed, on 25 random pairs of this sort, ended over 0.1 eV lower for 8 of 129 structures and as much higher for 1 (by at most 1.2 eV, or 11% of that one's binding against free atoms). It found 6 forms that the first hadn't, and missed 3. With a denser mesh (and a metal one layer thicker) or a wider sheet, the binding per atom of 12 clusters of four against free atoms moved by at most 0.09 eV (2%). Heaped less flat moved by at most 0.11 eV (10% of its mean size), but for one case whose new search missed the lowest heap, by 2.0 eV.", "energies_eV": {"heaped less flat, for the whole cluster (positive if flat is lower)": {"r²SCAN+rVV10": 1.66, "RPBE": 1.37, "PBEsol": 1.58}, "binding per atom, against lone adatoms": {"r²SCAN+rVV10": -0.02, "RPBE": -0.09, "PBEsol": 0.02}, "binding of the last atom, against a lone adatom": {"r²SCAN+rVV10": -0.01, "RPBE": -0.12, "PBEsol": 0.04}, "energy per atom over the bulk metal": {"r²SCAN+rVV10": -0.92, "RPBE": -1.13, "PBEsol": -0.87}, "binding per atom, against free atoms": {"r²SCAN+rVV10": 4.74, "RPBE": 3.58, "PBEsol": 4.6}, "binding against two clusters, of 3 and 2 atoms": {"r²SCAN+rVV10": 0.06, "RPBE": -0.08, "PBEsol": 0.13}}, "agreement_on_the_sign": {"heaped less flat, for the whole cluster (positive if flat is lower)": "all 3 methods agree", "binding per atom, against lone adatoms": "too close to tell, as a value is within 0.04 eV of zero"}, "structures_in_r²SCAN+rVV10": {"surface_cell_ang": [[11.41, -8.07], [7.61, 10.76]], "flat": {"shape": "a line", "raised_atoms": 0, "distances_between_neighbours_ang": [2.85, 2.85, 2.92, 2.92], "each_atom's_nearest_in_the_slab_ang": ["Ta 2.68, Ta 2.68, Ta 2.97, Ta 3.05", "Ta 2.70, Ta 2.72, Ta 3.03, Ta 3.05", "Ta 2.70, Ta 2.72, Ta 3.03, Ta 3.06", "Ta 2.68, Ta 2.68, Ta 2.97, Ta 3.05", "Ta 2.71, Ta 2.71, Ta 3.04, Ta 3.04"], "heights_over_the_clean_slab's_highest_atom_but_H_ang": [2.03, 2.09, 2.09, 2.03, 2.09], "largest_move_of_a_slab_atom_but_H_ang": 0.19, "bader_charge_e": -3.36, "atoms'_Hirshfeld_moments_muB": [0.0, 0.0, 0.0, 0.0, 0.0], "moment_of_the_cell_muB": 0.0, "work_function_eV": 4.54, "binding_within_the_cluster_lifted_off_and_frozen_eV": 5.9, "binding_of_that_frozen_cluster_to_the_slab_eV": 17.82, "distance_to_its_periodic_image_ang": 7.9, "atoms_from_its_middle_ang": ["Au -1.93 5.44 -0.03", "Au -0.96 2.69 0.02", "Au 0.96 -2.69 0.02", "Au 1.93 -5.44 -0.03", "Au 0.00 0.00 0.03"], "nearest_slab_atoms_ang": ["Ta 0.90 -6.86 -2.06", "Ta -0.89 6.86 -2.06", "Ta -2.90 3.90 -2.00", "Ta 2.90 -3.90 -2.00", "Ta -1.94 1.18 -2.00", "Ta 1.94 -1.18 -2.00", "Ta -0.98 -1.52 -1.99", "Ta 0.98 1.52 -1.99", "Ta -0.03 -4.20 -2.01", "Ta 0.03 4.20 -2.01", "Ta -3.77 6.69 -2.01", "Ta 3.77 -6.69 -2.01"]}, "heaped": {"shape": "three-dimensional", "raised_atoms": 1, "distances_between_neighbours_ang": [2.72, 2.73, 2.73, 2.97, 3.09, 3.32, 3.37], "each_atom's_nearest_in_the_slab_ang": ["Ta 2.70, Ta 2.70, Ta 2.88", "Ta 2.70, Ta 2.71, Ta 3.08", "Ta 2.68, Ta 2.68, Ta 2.94", "Ta 4.10", "Ta 2.69, Ta 2.70, Ta 2.88"], "heights_over_the_clean_slab's_highest_atom_but_H_ang": [2.08, 2.14, 2.04, 4.07, 2.09], "largest_move_of_a_slab_atom_but_H_ang": 0.14, "bader_charge_e": -2.87, "atoms'_Hirshfeld_moments_muB": [0.0, 0.0, 0.0, 0.0, 0.0], "moment_of_the_cell_muB": 0.0, "work_function_eV": 4.75, "binding_within_the_cluster_lifted_off_and_frozen_eV": 6.98, "binding_of_that_frozen_cluster_to_the_slab_eV": 15.08, "distance_to_its_periodic_image_ang": 8.4, "atoms_from_its_middle_ang": ["Au -2.39 0.90 -0.40", "Au 0.70 0.76 -0.35", "Au 3.67 0.74 -0.44", "Au -0.94 -0.26 1.59", "Au -1.04 -2.13 -0.39"], "nearest_slab_atoms_ang": ["Ta 4.59 2.21 -2.48", "Ta 2.49 -0.64 -2.42", "Ta -0.34 -0.56 -2.46", "Ta -2.23 -3.36 -2.48", "Ta -3.21 -0.66 -2.45", "Ta -1.16 2.20 -2.43", "Ta 1.72 2.17 -2.42", "Ta -4.05 2.10 -2.42", "Ta 0.65 -3.26 -2.43", "Ta 5.40 -0.56 -2.43"]}}, "lone_adatom": {"binding_against_the_free_atom_eV": {"r²SCAN+rVV10": 4.76, "RPBE": 3.68, "PBEsol": 4.58}, "in_r²SCAN+rVV10": {"each_atom's_nearest_in_the_slab_ang": ["Ta 2.67, Ta 2.67, Ta 3.01, Ta 3.03"], "heights_over_the_clean_slab's_highest_atom_but_H_ang": [2.02], "largest_move_of_a_slab_atom_but_H_ang": 0.12, "bader_charge_e": -0.73, "atoms'_Hirshfeld_moments_muB": [0.0], "moment_of_the_cell_muB": 0.0, "work_function_eV": 4.85}}, "free_atom's_unpaired_electrons": {"r²SCAN+rVV10": 1.0, "RPBE": 1.0, "PBEsol": 1.0}, "bulk_metal_cohesive_energy_eV": {"r²SCAN+rVV10": 3.82, "RPBE": 2.46, "PBEsol": 3.73}, "clean_slab_in_r²SCAN+rVV10": {"work_function_eV": 4.99}, "other_runs": "Those of the lone adatom, the clean slab and the other references are in this pair's record of two atoms, and each smaller cluster's in its own.", "run_times": ["search for a cluster's structures on the learned potential PET-MAD-S v1.6.0 (101 atoms): 262 s on 8 vCPUs (AMD EPYC).", "search for a cluster's structures on the learned potential PET-OMat-S v1.0.0 (101 atoms): 253 s on 8 vCPUs (AMD EPYC).", "r²SCAN+rVV10 points of a first look at a cluster (first steps chosen on PET-MAD-S v1.6.0, corrected to them), in the DFT code, 9 runs (101 atoms): 330 to 668 s each on 8 vCPUs (AMD EPYC, Intel Xeon).", "r²SCAN+rVV10 points of a first look at a cluster (first steps chosen on PET-OMat-S v1.0.0, corrected to them), in the DFT code, 10 runs (101 atoms): 342 to 510 s each on 8 vCPUs (AMD EPYC, Intel Xeon).", "r²SCAN+rVV10 points that relax a cluster (first steps chosen on PET-MAD-S v1.6.0, corrected to them), in the DFT code (101 atoms): 259 s on 8 vCPUs (Intel Xeon).", "r²SCAN+rVV10 points that relax a cluster (first steps chosen on PET-OMat-S v1.0.0, corrected to them), in the DFT code (101 atoms): 204 s on 8 vCPUs (AMD EPYC).", "r²SCAN+rVV10 points that relax a cluster, with the search for lower states (first steps chosen on PET-MAD-S v1.6.0, corrected to them), in the DFT code (101 atoms): 2,438 s on 32 vCPUs (Intel Xeon).", "r²SCAN+rVV10 points that relax a cluster, with the search for lower states (first steps chosen on PET-OMat-S v1.0.0, corrected to them), in the DFT code, 2 runs (101 atoms): 812 to 1,097 s each on 32 vCPUs (AMD EPYC).", "RPBE points that relax a cluster, with the search for lower states (first steps chosen on PET-MAD-S v1.6.0, corrected to them), in the DFT code (101 atoms): 378 s on 32 vCPUs (AMD EPYC).", "PBEsol points that relax a cluster, with the search for lower states (first steps chosen on PET-MAD-S v1.6.0, corrected to them), in the DFT code (101 atoms): 350 s on 32 vCPUs (AMD EPYC).", "r²SCAN+rVV10 single points of a cluster lifted off its slab, with the search for lower states, in the DFT code, 2 runs (5 atoms): 53 to 62 s each on 8 vCPUs (AMD EPYC).", "RPBE points that relax a cluster, with the search for lower states (first steps chosen on PET-OMat-S v1.0.0, corrected to them), in the DFT code (101 atoms): 520 s on 32 vCPUs (AMD EPYC).", "PBEsol points that relax a cluster, with the search for lower states (first steps chosen on PET-OMat-S v1.0.0, corrected to them), in the DFT code (101 atoms): 489 s on 32 vCPUs (AMD EPYC)."]}